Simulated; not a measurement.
{"material": "Pmc2₁ ScAlN₂(010) [wurtzite (10-10)] on P4/nmm BaHI(001)", "family": "junctions of semiconductors and insulators", "design": {"substrate": "BaHI", "film": "ScAlN2", "fit": 1}, "method": "One abrupt interface between two stoichiometric slabs in vacuum, at 0 K, with the film strained to the substrate. Indices are on the axes of each space group's standard setting. Each crystal was relaxed beforehand in r²SCAN+rVV10 in VASP. The learned potential PET-MAD ranked its faces and endings, and with D3 chose the arrangement, and but for magnetic metals and some other magnets set the film's thinning and inner displacements and each slab's far face, which DFT holds as they are. r²SCAN+rVV10 in our DFT code (PAW, 480 eV, dipole correction) relaxed up to 6 Å on each side of the interface, and the same atoms of each slab alone, for up to three pairs of endings. The values are those of the pair with the highest work of separation less the cost of its two cuts, which is the potential's less what the bare slabs gain in DFT. Band edges are those of the unstrained bulk crystals in HSE06, plus any spin–orbit shift from r²SCAN in VASP, lined up by the atoms' potentials in each slab's middle, and followed to the interface along any field there.", "check_against_measurements": {"summary": "The valence offsets were compared with published measurements on 103 pairs, whatever face was measured, and the conduction offsets on 40, many of them derived from measured gaps. They were 0.91 and 0.93 eV off (root mean square). Half of the valence offsets were within 0.38 eV, but 19 missed by over 1 eV, and the worst by 3.9 eV. Sorted afterwards, those with a face that is said to be made neutral by a partly filled plane, or with a warning of a field, did no better than predicting no change, and those with a gap of over 6 eV were about 1.2 eV off. The work and the dipole are unchecked. About a fifth of the library was added after this comparison: most of its magnets, ordered alloys and semimetals, every crystal of over 24 atoms, and those with Pr, Nd or a noble gas.", "properties": {"valence offset": {"bar": "missed, with a mean error in a change of 0.92 eV, against a bar of 0.35 and 1.76 for predicting no change", "least_change_taken_as_resolved": "0.95 eV"}, "conduction offset": {"bar": "missed, with a mean error in a change of 0.70 eV, against a bar of 0.35 and 1.42 for predicting no change", "least_change_taken_as_resolved": "0.95 eV"}}}, "warnings": ["Under this face, ScAlN₂'s ordered cell has planes with unlike shares of Sc and Al, where a random alloy's are alike. So its bare levels and the values belong to this ordering and ending, and needn't be the alloy's.", "ScAlN₂ is a small ordered cell, which stands for a crystal whose mixed atoms are usually disordered. Its gap and band edges may differ from a random one's by a few tenths of an eV.", "Nothing tests how far the two crystals would react in time, or whether this interface could be grown. Other faces, endings or oxygen contents can give very different values."], "substrate": {"formula": "BaHI", "space_group": "P4/nmm", "lattice_lengths_A": [4.715, 4.715, 7.7], "face": "(001)", "cells_in_the_ending": 1, "outer_planes_before_relaxing": "I, Ba at 1.3 Å, H₂ at 2.6 Å", "on_the_relaxed_bare_face": "each element's outermost atom lies at a depth of 0.0 Å for I, 1.4 Å for Ba and 2.7 Å for H", "hse06_gap_eV": 3.49, "r2scan_rvv10_gap_without_spin_orbit_coupling_eV": 3.06, "spin_orbit_coupling_included": true, "bare_ionisation_energy_eV": 6.22, "bare_electron_affinity_eV": 2.72}, "film": {"formula": "ScAlN2", "space_group": "Pmc2_1", "lattice_lengths_A": [3.322, 5.916, 4.934], "face": "(010)", "cells_in_the_ending": 1, "outer_planes_before_relaxing": "ScN, AlN at 1.0 Å, AlN at 2.8 Å", "on_the_relaxed_bare_face": "each element's outermost atom lies at a depth of 0.0 Å for Sc, 0.0 Å for N and 0.9 Å for Al", "note": "The lattice lengths are the unstrained crystal's, and the bare levels the strained film's.", "hse06_gap_eV": 4.21, "r2scan_rvv10_gap_without_spin_orbit_coupling_eV": 3.37, "spin_orbit_coupling_included": false, "bare_ionisation_energy_eV": 4.51, "bare_electron_affinity_eV": 0.3}, "fit": "4 cells of ScAlN₂(010) on 3 of BaHI(001), with [100] along [110], in 66.7 Å² and 182 atoms; the film is strained by +1.4% and +0.4% in the plane and −0.8% along its normal", "values": {"valence_offset_eV": 1.74, "conduction_offset_eV": 2.46, "work_of_separation_J_per_m2": 0.4, "shortest_distance_across_A": 3.18, "interface_dipole_eV": 0.03, "alignment": "staggered (type II), with the lower conduction edge in BaHI and the higher valence edge in ScAlN₂"}, "standard_errors": {}, "definitions": {"valence_offset_eV": "The film's valence edge less the substrate's.", "conduction_offset_eV": "The film's conduction edge less the substrate's.", "work_of_separation_J_per_m2": "The energy to part the interface into two relaxed slabs, with the film still strained.", "shortest_distance_across_A": "The shortest distance between an atom of the substrate and one of the film.", "interface_dipole_eV": "How far joining raises the film's levels against the substrate's, from where a common vacuum level puts them."}, "search": ["the learned potential PET-MAD, with D3's dispersion, relaxed 32 placings, and has a work of separation of 0.44 J/m² for this one", "BaHI ends, before relaxing and in one cell of its face, in I, Ba at 1.3 Å, H₂ at 2.6 Å", "ScAlN₂ ends, before relaxing and in one cell of its face, in ScN, AlN at 1.0 Å, AlN at 2.8 Å", "ScAlN₂'s indices are on its ordered cell's axes, and its (010) is the (10-10) face of its parent wurtzite"], "other_endings": [], "bonding": "shortest distance across 3.18 Å (Sc–I, the film's atom first); contacts within 1.17 times their covalent radii and 0.7 Å of both atoms' shortest: Sc–I 6.0 per nm² at 3.18–3.46 Å", "structure": {"cell_A": [[4.715, 4.715, 0.0], [-9.429, 4.715, 0.0], [0.0, 0.0, 57.6]], "symbols": "I Ba H H Ba I I Ba H H Ba I I Ba H H Ba I I Ba H H Ba I I Ba H H Ba I I Ba H H Ba I I Ba H H Ba I I Ba H H Ba I I Ba H H Ba I Sc N Al N N Al N Sc Sc N Al N N Al N Sc Sc N Al N N Al N Sc Sc N Al N N Al N Sc Sc N Al N N Al N Sc Sc N Al N N Al N Sc Sc N Al N N Al N Sc Sc N Al N N Al N Sc Sc N Al N N Al N Sc Sc N Al N N Al N Sc Sc N Al N N Al N Sc Sc N Al N N Al N Sc Sc N Al N N Al N Sc Sc N Al N N Al N Sc Sc N Al N N Al N Sc Sc N Al N N Al N Sc", "substrate_atoms": 54, "positions_from_the_learned_potential_A": [[-2.36, 4.71, 6.51], [-4.71, 7.07, 7.92], [-4.71, 4.71, 9.22], [-2.36, 7.07, 9.22], [-2.36, 4.72, 10.55], [-4.71, 7.07, 11.82], [-2.36, 4.71, 14.26], [-4.71, 7.07, 15.56], [-4.71, 4.71, 16.89], [-2.36, 7.07, 16.89], [-2.36, 4.71, 18.22], [-4.71, 7.07, 19.52], [-2.36, 4.71, 21.96], [-4.69, 7.05, 23.2], [-4.7, 4.72, 24.51], [-2.36, 7.05, 24.51], [-2.33, 4.69, 25.91], [-4.61, 6.97, 27.06], [-7.07, 4.71, 6.51], [-0.0, 2.36, 7.92], [-4.71, 9.43, 9.22], [2.35, 2.35, 9.22], [-7.08, 4.72, 10.55], [-0.0, 2.36, 11.82], [-7.07, 4.71, 14.26], [-0.0, 2.36, 15.56], [0.0, 0.0, 16.89], [2.36, 2.36, 16.89], [-7.07, 4.71, 18.22], [-0.0, 2.36, 19.52], [-7.07, 4.71, 21.96], [-0.01, 2.37, 23.14], [-0.02, 0.03, 24.53], [2.32, 2.37, 24.53], [-7.1, 4.74, 25.81], [0.02, 2.34, 27.22], [2.36, 4.71, 6.51], [-4.71, 2.36, 7.92], [0.0, 4.71, 9.22], [-2.36, 2.35, 9.22], [2.35, 4.72, 10.55], [-4.71, 2.36, 11.82], [2.36, 4.71, 14.26], [-4.71, 2.36, 15.56], [-0.0, 4.71, 16.89], [-2.36, 2.36, 16.89], [2.36, 4.71, 18.22], [-4.71, 2.36, 19.52], [2.36, 4.71, 21.96], [-4.74, 2.38, 23.22], [-0.0, 4.69, 24.56], [-2.34, 2.35, 24.56], [2.36, 4.71, 25.72], [-4.87, 2.51, 27.1], [-3.21, 3.23, 51.09], [-1.11, 1.13, 51.07], [2.1, 4.99, 50.26], [0.74, 6.35, 50.11], [2.51, 4.59, 48.45], [-5.6, 7.98, 48.33], [-2.94, 2.96, 47.44], [-1.41, 1.43, 47.4], [-3.18, 3.2, 45.33], [-1.18, 1.2, 45.29], [2.06, 5.02, 44.38], [0.74, 6.36, 44.26], [2.5, 4.59, 42.61], [-5.6, 7.97, 42.49], [-2.94, 2.96, 41.58], [-1.41, 1.43, 41.54], [-3.18, 3.2, 39.46], [-1.18, 1.2, 39.43], [2.06, 5.02, 38.51], [0.74, 6.36, 38.39], [2.5, 4.59, 36.74], [-5.6, 7.97, 36.62], [-2.94, 2.96, 35.71], [-1.41, 1.43, 35.67], [-3.18, 3.2, 33.61], [-1.18, 1.19, 33.57], [2.06, 5.03, 32.66], [0.74, 6.36, 32.55], [2.52, 4.58, 30.88], [-5.56, 7.94, 30.75], [-2.85, 2.89, 29.94], [-1.4, 1.47, 29.91], [-4.39, 9.12, 51.09], [-2.29, 7.02, 51.07], [-3.79, 6.17, 50.26], [-5.15, 7.53, 50.11], [-3.39, 5.76, 48.45], [-2.06, 4.44, 48.33], [-4.12, 8.85, 47.44], [-2.59, 7.33, 47.4], [-4.36, 9.09, 45.33], [-2.36, 7.09, 45.29], [-3.83, 6.2, 44.38], [-5.16, 7.53, 44.26], [-3.39, 5.76, 42.61], [-2.06, 4.43, 42.49], [-4.12, 8.86, 41.58], [-2.59, 7.33, 41.54], [-4.36, 9.09, 39.46], [-2.36, 7.09, 39.43], [-3.83, 6.2, 38.51], [-5.16, 7.53, 38.39], [-3.39, 5.76, 36.74], [-2.06, 4.43, 36.62], [-4.12, 8.86, 35.71], [-2.59, 7.33, 35.67], [-4.36, 9.1, 33.61], [-2.35, 7.08, 33.56], [-3.83, 6.21, 32.65], [-5.15, 7.54, 32.56], [-3.39, 5.76, 30.86], [-2.03, 4.4, 30.76], [-4.04, 8.8, 29.95], [-2.62, 7.35, 29.85], [-0.86, 5.59, 51.09], [1.25, 3.49, 51.07], [-0.26, 2.63, 50.26], [-1.61, 3.99, 50.11], [0.15, 2.23, 48.45], [-7.96, 5.62, 48.33], [-0.58, 5.32, 47.44], [0.95, 3.79, 47.4], [-0.82, 5.56, 45.33], [1.18, 3.56, 45.29], [-0.29, 2.67, 44.38], [-1.62, 4.0, 44.26], [0.15, 2.23, 42.61], [-7.95, 5.61, 42.49], [-0.59, 5.32, 41.58], [0.94, 3.79, 41.54], [-0.82, 5.56, 39.46], [1.18, 3.56, 39.43], [-0.29, 2.67, 38.51], [-1.62, 4.0, 38.39], [0.15, 2.23, 36.74], [-7.95, 5.61, 36.62], [-0.59, 5.32, 35.71], [0.94, 3.79, 35.67], [-0.82, 5.57, 33.6], [1.19, 3.56, 33.57], [-0.3, 2.68, 32.7], [-1.62, 4.01, 32.57], [0.17, 2.2, 30.95], [-7.91, 5.57, 30.78], [-0.52, 5.23, 29.94], [0.91, 3.78, 29.92], [-6.75, 6.77, 51.09], [-4.65, 4.66, 51.07], [-6.15, 3.81, 50.26], [-7.51, 5.17, 50.11], [-5.74, 3.41, 48.45], [0.29, 6.8, 48.33], [-6.48, 6.5, 47.44], [-4.95, 4.97, 47.4], [-6.72, 6.74, 45.33], [-4.71, 4.73, 45.29], [-6.19, 3.84, 44.38], [-7.51, 5.18, 44.26], [-5.75, 3.41, 42.61], [0.3, 6.79, 42.49], [-6.48, 6.5, 41.58], [-4.95, 4.97, 41.54], [-6.72, 6.74, 39.46], [-4.71, 4.73, 39.43], [-6.19, 3.84, 38.51], [-7.51, 5.18, 38.39], [-5.75, 3.41, 36.74], [0.3, 6.79, 36.62], [-6.48, 6.5, 35.71], [-4.95, 4.97, 35.67], [-6.71, 6.74, 33.61], [-4.7, 4.73, 33.56], [-6.18, 3.85, 32.65], [-7.5, 5.17, 32.58], [-5.74, 3.4, 30.86], [0.34, 6.75, 30.74], [-6.42, 6.42, 29.95], [-4.98, 5.0, 29.85]], "relaxed_positions_A": [[-2.36, 4.71, 6.51], [-4.71, 7.07, 7.92], [-4.71, 4.71, 9.22], [-2.36, 7.07, 9.22], [-2.36, 4.72, 10.55], [-4.71, 7.07, 11.82], [-2.36, 4.71, 14.26], [-4.71, 7.07, 15.56], [-4.71, 4.71, 16.89], [-2.36, 7.07, 16.89], [-2.36, 4.71, 18.22], [-4.71, 7.07, 19.52], [-2.36, 4.71, 21.96], [-4.69, 7.05, 23.24], [-4.71, 4.72, 24.5], [-2.36, 7.06, 24.5], [-2.34, 4.69, 25.94], [-4.62, 6.98, 27.07], [-7.07, 4.71, 6.51], [-0.0, 2.36, 7.92], [-4.71, 9.43, 9.22], [2.35, 2.35, 9.22], [-7.08, 4.72, 10.55], [0.0, 2.36, 11.82], [-7.07, 4.71, 14.26], [0.0, 2.36, 15.56], [0.0, 0.0, 16.89], [2.36, 2.36, 16.89], [-7.07, 4.71, 18.22], [0.0, 2.36, 19.52], [-7.07, 4.71, 21.96], [-0.01, 2.37, 23.17], [-0.03, 0.03, 24.56], [2.33, 2.39, 24.56], [-7.09, 4.73, 25.83], [0.03, 2.34, 27.23], [2.36, 4.71, 6.51], [-4.71, 2.36, 7.92], [0.0, 4.71, 9.22], [-2.36, 2.35, 9.22], [2.35, 4.72, 10.55], [-4.71, 2.36, 11.82], [2.36, 4.71, 14.26], [-4.71, 2.36, 15.56], [0.0, 4.71, 16.89], [-2.36, 2.36, 16.89], [2.36, 4.71, 18.22], [-4.71, 2.36, 19.52], [2.36, 4.71, 21.96], [-4.73, 2.37, 23.26], [0.02, 4.69, 24.58], [-2.33, 2.34, 24.58], [2.36, 4.72, 25.79], [-4.86, 2.5, 27.11], [-3.2, 3.22, 51.12], [-1.1, 1.12, 51.1], [2.11, 4.98, 50.29], [0.75, 6.34, 50.14], [2.52, 4.58, 48.48], [-5.59, 7.97, 48.36], [-2.93, 2.95, 47.47], [-1.4, 1.42, 47.43], [-3.17, 3.19, 45.36], [-1.17, 1.19, 45.32], [2.07, 5.01, 44.41], [0.75, 6.35, 44.29], [2.51, 4.58, 42.64], [-5.59, 7.96, 42.52], [-2.93, 2.95, 41.61], [-1.4, 1.42, 41.57], [-3.17, 3.19, 39.49], [-1.17, 1.19, 39.46], [2.07, 5.01, 38.54], [0.75, 6.35, 38.42], [2.51, 4.58, 36.77], [-5.59, 7.96, 36.65], [-2.93, 2.95, 35.74], [-1.4, 1.42, 35.7], [-3.18, 3.19, 33.63], [-1.17, 1.18, 33.6], [2.07, 5.03, 32.69], [0.74, 6.35, 32.57], [2.51, 4.58, 30.9], [-5.56, 7.94, 30.78], [-2.86, 2.89, 29.96], [-1.4, 1.47, 29.93], [-4.38, 9.11, 51.12], [-2.28, 7.01, 51.1], [-3.78, 6.16, 50.29], [-5.14, 7.52, 50.14], [-3.38, 5.75, 48.48], [-2.05, 4.43, 48.36], [-4.11, 8.84, 47.47], [-2.58, 7.32, 47.43], [-4.35, 9.08, 45.36], [-2.35, 7.08, 45.32], [-3.82, 6.19, 44.41], [-5.15, 7.52, 44.29], [-3.38, 5.75, 42.64], [-2.05, 4.42, 42.52], [-4.11, 8.85, 41.61], [-2.58, 7.32, 41.57], [-4.35, 9.08, 39.49], [-2.35, 7.08, 39.46], [-3.82, 6.19, 38.54], [-5.15, 7.52, 38.42], [-3.38, 5.75, 36.77], [-2.05, 4.42, 36.65], [-4.11, 8.85, 35.74], [-2.58, 7.32, 35.7], [-4.35, 9.08, 33.63], [-2.34, 7.07, 33.59], [-3.83, 6.2, 32.68], [-5.15, 7.53, 32.58], [-3.39, 5.77, 30.89], [-2.03, 4.41, 30.78], [-4.04, 8.8, 29.97], [-2.61, 7.35, 29.87], [-0.85, 5.58, 51.12], [1.26, 3.48, 51.1], [-0.25, 2.62, 50.29], [-1.6, 3.98, 50.14], [0.16, 2.22, 48.48], [-7.95, 5.61, 48.36], [-0.57, 5.31, 47.47], [0.96, 3.78, 47.43], [-0.81, 5.55, 45.36], [1.19, 3.55, 45.32], [-0.28, 2.66, 44.41], [-1.61, 3.99, 44.29], [0.16, 2.22, 42.64], [-7.94, 5.6, 42.52], [-0.57, 5.31, 41.61], [0.95, 3.78, 41.57], [-0.81, 5.55, 39.49], [1.19, 3.55, 39.46], [-0.28, 2.66, 38.54], [-1.61, 3.99, 38.42], [0.16, 2.22, 36.77], [-7.94, 5.6, 36.65], [-0.57, 5.31, 35.74], [0.95, 3.78, 35.7], [-0.81, 5.55, 33.63], [1.2, 3.55, 33.6], [-0.3, 2.67, 32.72], [-1.62, 4.0, 32.59], [0.16, 2.22, 30.96], [-7.91, 5.57, 30.8], [-0.51, 5.23, 29.96], [0.91, 3.78, 29.93], [-6.74, 6.76, 51.12], [-4.64, 4.66, 51.1], [-6.14, 3.8, 50.29], [-7.5, 5.16, 50.14], [-5.73, 3.4, 48.48], [0.3, 6.79, 48.36], [-6.47, 6.49, 47.47], [-4.94, 4.96, 47.43], [-6.7, 6.73, 45.36], [-4.7, 4.73, 45.32], [-6.18, 3.84, 44.41], [-7.5, 5.17, 44.29], [-5.74, 3.4, 42.64], [0.31, 6.78, 42.52], [-6.47, 6.49, 41.61], [-4.94, 4.96, 41.57], [-6.7, 6.73, 39.49], [-4.7, 4.73, 39.46], [-6.18, 3.84, 38.54], [-7.5, 5.17, 38.42], [-5.74, 3.4, 36.77], [0.31, 6.78, 36.65], [-6.47, 6.49, 35.74], [-4.94, 4.96, 35.7], [-6.71, 6.73, 33.63], [-4.7, 4.72, 33.59], [-6.18, 3.84, 32.68], [-7.5, 5.16, 32.6], [-5.74, 3.4, 30.89], [0.33, 6.76, 30.77], [-6.42, 6.42, 29.97], [-4.97, 4.99, 29.87]], "largest_force_eV_per_A": 0.054}, "run_times": ["structure search with the learned potential PET-MAD and D3 (182 atoms): 261 s on 16 vCPUs (AMD EPYC).", "r²SCAN+rVV10 potentials and edges of a bulk crystal in our DFT code, 2 runs (6 to 8 atoms): 4 to 5 s each on 16 vCPUs (AMD EPYC, Intel Xeon).", "HSE06 band edges of a bulk crystal in our DFT code, 2 runs (6 to 8 atoms): 5 to 8 s each on 16 vCPUs (AMD EPYC).", "r²SCAN+rVV10 relaxation of a slab in our DFT code, 3 runs (54 to 182 atoms): 42 to 706 s each on 16 vCPUs (Intel Xeon).", "r²SCAN+rVV10 single point of a slab in our DFT code, 3 runs (54 to 182 atoms): 34 to 224 s each on 16 vCPUs (Intel Xeon)."]}